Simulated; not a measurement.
{"series": "Pairs of La on a site of Hf with a defect on a site of O in polar Hf0.5Zr0.5O2 with its cations ordered, at the charge +1", "what_changes": "the partner", "about": "These values are gathered from the members' own records, and the series may have further members that aren't given here. A pair of members is compared in the methods that have both. The methods disagree on it if two put it in opposite orders, each by more than any stated margin, and it's otherwise too close to tell if one is within that margin. Signs are counted likewise. A percentage is null where the mean size is within the margin. Agreement between methods doesn't show that they're right.", "quantities": [{"quantity": "the relaxation volume with the Fermi level tied to the conduction band's edge, in Å³", "methods_and_checks": ["Plane-wave PAW DFT, from supercells' stresses, with each method on its own lattice. Against measurements, and as a share of their mean size, HSE06 missed the volumes of 12 dopants in Si, Ge, GaAs and diamond by 20% on average, the pressure shifts of 16 levels in Si, Ge, GaAs and InP by 19%, and the traceless dipoles of 6 defects in Si and diamond by 26%, with every clear sign right. Most of those levels' shifts are largely the band's own. No other host was checked, and so no oxide or nitride."], "members": [{"member": "C on a site of O", "HSE06": 18.9, "DD-r²SCAN": 18.7, "r²SCAN": 19.0}, {"member": "a vacancy of O", "HSE06": 10.8, "DD-r²SCAN": 10.9, "r²SCAN": 11.1}], "agreement": {"margin": 0.7, "all methods": {"on_each_member's_sign": {"agree": 2, "disagree": 0}, "on_each_pair's_order": {"agree": 1, "disagree": 0}}, "DD-r²SCAN against HSE06": {"on_each_member's_sign": {"agree": 2, "disagree": 0}, "on_each_pair's_order": {"agree": 1, "disagree": 0}, "mean_difference": -0.05, "mean_absolute_difference_as_percent_of_the_mean_size": 1.0, "mean_absolute_difference_in_changes_between_members_as_percent_of_their_mean_size": 3.7}, "r²SCAN against HSE06": {"on_each_member's_sign": {"agree": 2, "disagree": 0}, "on_each_pair's_order": {"agree": 1, "disagree": 0}, "mean_difference": 0.2, "mean_absolute_difference_as_percent_of_the_mean_size": 1.3, "mean_absolute_difference_in_changes_between_members_as_percent_of_their_mean_size": 2.5}}}]}